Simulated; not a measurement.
{"material": "Fm-3m AgCl(100) on P-3m1 CaCd₂Sb₂(0001)", "family": "junctions of semiconductors and insulators", "design": {"substrate": "CaCd2Sb2", "film": "AgCl", "fit": 1}, "method": "One abrupt interface between two stoichiometric slabs in vacuum, at 0 K, with the film strained to the substrate. Indices are on the axes of each space group's standard setting. Each crystal was relaxed beforehand in r²SCAN+rVV10 in VASP. The learned potential PET-MAD ranked its faces and endings, and with D3 chose the arrangement, and but for magnetic metals and some other magnets set the film's thinning and inner displacements and each slab's far face, which DFT holds as they are. r²SCAN+rVV10 in our DFT code (PAW, 480 eV, dipole correction) relaxed up to 6 Å on each side of the interface, and the same atoms of each slab alone, for up to three pairs of endings. The values are those of the pair with the highest work of separation less the cost of its two cuts, which is the potential's less what the bare slabs gain in DFT. Band edges are those of the unstrained bulk crystals in HSE06, plus any spin–orbit shift from r²SCAN in VASP, lined up by the atoms' potentials in each slab's middle, and followed to the interface along any field there.", "check_against_measurements": {"summary": "The valence offsets were compared with published measurements on 103 pairs, whatever face was measured, and the conduction offsets on 40, many of them derived from measured gaps. They were 0.91 and 0.93 eV off (root mean square). Half of the valence offsets were within 0.38 eV, but 19 missed by over 1 eV, and the worst by 3.9 eV. Sorted afterwards, those with a face that is said to be made neutral by a partly filled plane, or with a warning of a field, did no better than predicting no change, and those with a gap of over 6 eV were about 1.2 eV off. The work and the dipole are unchecked. About a fifth of the library was added after this comparison: most of its magnets, ordered alloys and semimetals, every crystal of over 24 atoms, and those with Pr, Nd or a noble gas.", "properties": {"valence offset": {"bar": "missed, with a mean error in a change of 0.92 eV, against a bar of 0.35 and 1.76 for predicting no change", "least_change_taken_as_resolved": "0.95 eV"}, "conduction offset": {"bar": "missed, with a mean error in a change of 0.70 eV, against a bar of 0.35 and 1.42 for predicting no change", "least_change_taken_as_resolved": "0.95 eV"}}}, "known_limit": "Our DFT code often warns that a k-mesh, which is shifted off Γ, lacks the crystal's symmetry. For 107 bulk crystals with that warning, the HSE06 gaps were within 0.1 eV of VASP's. Its effect on the slabs is untested.", "warnings": ["Nothing tests how far the two crystals would react in time, or whether this interface could be grown. Other faces, endings or oxygen contents can give very different values."], "substrate": {"formula": "CaCd2Sb2", "space_group": "P-3m1", "lattice_lengths_A": [4.666, 4.666, 7.579], "face": "(0001)", "cells_in_the_ending": 1, "outer_planes_before_relaxing": "Cd, Sb at 1.0 Å, Ca at 2.8 Å", "on_the_relaxed_bare_face": "each element's outermost atom lies at a depth of 0.0 Å for Cd, 0.6 Å for Sb and 2.5 Å for Ca", "hse06_gap_eV": 0.58, "r2scan_rvv10_gap_without_spin_orbit_coupling_eV": 0.54, "spin_orbit_coupling_included": true, "bare_ionisation_energy_eV": 4.0, "bare_electron_affinity_eV": 3.42}, "film": {"formula": "AgCl", "space_group": "Fm-3m", "lattice_lengths_A": [5.502, 5.502, 5.502], "face": "(100)", "cells_in_the_ending": 1, "outer_planes_before_relaxing": "AgCl, AgCl at 2.8 Å", "on_the_relaxed_bare_face": "each element's outermost atom lies at a depth of 0.0 Å for Cl and 0.4 Å for Ag", "note": "The lattice lengths are the unstrained crystal's, and the bare levels the strained film's.", "hse06_gap_eV": 2.36, "r2scan_rvv10_gap_without_spin_orbit_coupling_eV": 1.42, "spin_orbit_coupling_included": true, "bare_ionisation_energy_eV": 6.54, "bare_electron_affinity_eV": 4.18}, "fit": "6 cells of AgCl(100) on 5 of CaCd₂Sb₂(0001), with [01-1] along [1-100], in 94.3 Å² and 171 atoms; the film is strained by +3.9% and −0.1% in the plane and −1.7% along its normal", "values": {"valence_offset_eV": -1.53, "conduction_offset_eV": 0.25, "work_of_separation_J_per_m2": 0.84, "shortest_distance_across_A": 2.69, "interface_dipole_eV": 1.01, "alignment": "straddling (type I), with the lower conduction edge in CaCd₂Sb₂ and the higher valence edge in CaCd₂Sb₂"}, "standard_errors": {}, "definitions": {"valence_offset_eV": "The film's valence edge less the substrate's.", "conduction_offset_eV": "The film's conduction edge less the substrate's.", "work_of_separation_J_per_m2": "The energy to part the interface into two relaxed slabs, with the film still strained.", "shortest_distance_across_A": "The shortest distance between an atom of the substrate and one of the film.", "interface_dipole_eV": "How far joining raises the film's levels against the substrate's, from where a common vacuum level puts them."}, "search": ["the learned potential PET-MAD, with D3's dispersion, relaxed 32 placings, and has a work of separation of 0.79 J/m² for this one", "CaCd₂Sb₂ ends, before relaxing and in one cell of its face, in Cd, Sb at 1.0 Å, Ca at 2.8 Å", "AgCl ends, before relaxing and in one cell of its face, in AgCl, AgCl at 2.8 Å"], "other_endings": [], "bonding": "shortest distance across 2.69 Å (Cl–Cd, the film's atom first); contacts within 1.17 times their covalent radii and 0.7 Å of both atoms' shortest: Cl–Cd 5.3 per nm² at 2.69–2.86 Å, Ag–Sb 6.4 per nm² at 2.81–3.04 Å, Ag–Cd 10.6 per nm² at 2.84–3.30 Å", "structure": {"cell_A": [[0.0, 8.081, 0.0], [-11.664, -4.041, 0.0], [0.0, 0.0, 56.0]], "symbols": "Cd Sb Ca Sb Cd Cd Sb Ca Sb Cd Cd Sb Ca Sb Cd Cd Sb Ca Sb Cd Cd Sb Ca Sb Cd Cd Sb Ca Sb Cd Cd Sb Ca Sb Cd Cd Sb Ca Sb Cd Cd Sb Ca Sb Cd Cd Sb Ca Sb Cd Cd Sb Ca Sb Cd Cd Sb Ca Sb Cd Cd Sb Ca Sb Cd Cd Sb Ca Sb Cd Cd Sb Ca Sb Cd Ag Cl Ag Cl Ag Cl Ag Cl Ag Cl Ag Cl Ag Cl Ag Cl Ag Cl Ag Cl Ag Cl Ag Cl Ag Cl Ag Cl Ag Cl Ag Cl Ag Cl Ag Cl Ag Cl Ag Cl Ag Cl Ag Cl Ag Cl Ag Cl Ag Cl Ag Cl Ag Cl Ag Cl Ag Cl Ag Cl Ag Cl Ag Cl Ag Cl Ag Cl Ag Cl Ag Cl Ag Cl Ag Cl Ag Cl Ag Cl Ag Cl Ag Cl Ag Cl Ag Cl Ag Cl Ag Cl Ag Cl Ag Cl", "substrate_atoms": 75, "positions_from_the_learned_potential_A": [[-7.0, 1.35, 7.18], [-9.33, 2.7, 7.73], [-9.33, 0.0, 9.69], [-7.0, 1.35, 11.46], [-9.33, 2.69, 12.48], [-7.0, 1.35, 14.44], [-9.33, 2.69, 15.45], [-9.33, 0.0, 17.25], [-7.0, 1.35, 19.04], [-9.33, 2.69, 20.05], [-7.0, 1.35, 22.02], [-9.33, 2.69, 23.02], [-9.34, 0.04, 24.81], [-6.88, 1.38, 26.6], [-9.15, 2.76, 27.43], [-2.33, 1.35, 7.18], [-4.67, 2.7, 7.73], [-4.67, 0.0, 9.69], [-2.33, 1.35, 11.46], [-4.67, 2.69, 12.48], [-2.33, 1.35, 14.44], [-4.67, 2.69, 15.45], [-4.67, 0.0, 17.25], [-2.33, 1.35, 19.04], [-4.67, 2.69, 20.05], [-2.33, 1.35, 22.02], [-4.65, 2.7, 23.0], [-4.69, -0.01, 24.73], [-2.32, 1.34, 26.48], [-4.53, 2.76, 27.4], [-4.67, 5.39, 7.18], [-7.0, -1.34, 7.73], [-7.0, 4.04, 9.69], [-4.67, 5.39, 11.46], [-7.0, -1.35, 12.48], [-4.67, 5.39, 14.44], [-7.0, -1.35, 15.45], [-7.0, 4.04, 17.25], [-4.67, 5.39, 19.04], [-7.0, -1.35, 20.05], [-4.67, 5.39, 22.02], [-7.02, -1.34, 23.0], [-6.98, 4.04, 24.73], [-4.81, 5.43, 26.62], [-7.15, -1.28, 27.41], [-9.33, -2.69, 7.18], [-0.0, 2.7, 7.73], [-11.66, -4.04, 9.69], [-9.33, -2.69, 11.46], [-11.66, -1.35, 12.48], [-9.33, -2.69, 14.44], [-11.66, -1.35, 15.45], [0.0, 0.0, 17.25], [-9.33, -2.69, 19.04], [-11.66, -1.35, 20.05], [-9.33, -2.69, 22.02], [-0.0, 2.7, 23.03], [-0.01, 8.02, 24.81], [-9.36, -2.7, 26.47], [-11.66, -1.38, 27.32], [-0.0, 5.39, 7.18], [-2.34, 6.74, 7.73], [-2.33, 4.04, 9.69], [-11.66, 1.35, 11.46], [-2.33, 6.73, 12.48], [-11.66, 1.35, 14.44], [-2.33, 6.73, 15.45], [-2.33, 4.04, 17.25], [-11.66, 1.35, 19.04], [-2.33, 6.73, 20.05], [-11.66, 1.35, 22.02], [-2.34, 6.73, 23.02], [-2.32, 4.08, 24.82], [-0.01, 5.45, 27.03], [-2.54, 6.81, 27.46], [-11.63, -0.65, 48.63], [-9.69, -2.66, 48.82], [-9.67, -2.66, 46.08], [-11.62, -0.64, 45.96], [-11.64, -0.65, 43.29], [-9.7, -2.67, 43.29], [-9.7, -2.67, 40.58], [-11.64, -0.65, 40.58], [-11.64, -0.65, 37.88], [-9.7, -2.67, 37.88], [-9.7, -2.67, 35.17], [-11.64, -0.65, 35.17], [-0.02, 3.22, 32.61], [-9.59, -2.7, 32.5], [-9.63, -2.85, 29.28], [-11.65, -1.07, 30.03], [-11.63, 3.4, 48.63], [-9.69, 1.38, 48.82], [-9.67, 1.38, 46.08], [-11.62, 3.4, 45.96], [-11.64, 3.39, 43.29], [-9.7, 1.37, 43.29], [-9.7, 1.37, 40.58], [-11.64, 3.39, 40.58], [-11.64, 3.39, 37.88], [-9.7, 1.37, 37.88], [-9.7, 1.37, 35.17], [-11.64, 3.39, 35.17], [-11.65, 3.44, 32.6], [-9.78, 1.31, 32.35], [-10.18, 1.24, 29.6], [-11.65, 3.61, 30.04], [-3.85, 3.4, 48.63], [-1.91, 1.38, 48.82], [-1.89, 1.38, 46.08], [-3.84, 3.4, 45.96], [-3.86, 3.39, 43.29], [-1.92, 1.37, 43.29], [-1.92, 1.37, 40.58], [-3.86, 3.39, 40.58], [-3.86, 3.39, 37.88], [-1.92, 1.37, 37.88], [-1.92, 1.37, 35.17], [-3.86, 3.39, 35.17], [-3.92, 3.35, 32.5], [-2.06, 1.32, 32.5], [-2.0, 1.19, 29.29], [-3.59, 3.44, 29.85], [-3.85, -0.65, 48.63], [-1.91, 5.42, 48.82], [-1.89, 5.42, 46.08], [-3.84, -0.64, 45.96], [-3.86, -0.65, 43.29], [-1.92, 5.41, 43.29], [-1.92, 5.41, 40.58], [-3.86, -0.65, 40.58], [-3.86, -0.65, 37.88], [-1.92, 5.41, 37.88], [-1.92, 5.41, 35.17], [-3.86, -0.65, 35.17], [-3.88, -0.73, 32.49], [-1.89, 5.37, 32.33], [-1.47, 5.26, 29.59], [-4.03, -0.55, 29.83], [-7.74, 3.4, 48.63], [-5.8, 1.38, 48.82], [-5.78, 1.38, 46.08], [-7.73, 3.4, 45.96], [-7.75, 3.39, 43.29], [-5.81, 1.37, 43.29], [-5.81, 1.37, 40.58], [-7.75, 3.39, 40.58], [-7.75, 3.39, 37.88], [-5.81, 1.37, 37.88], [-5.81, 1.37, 35.17], [-7.75, 3.39, 35.17], [-7.81, 3.3, 32.5], [-5.88, 1.35, 32.34], [-6.03, 1.21, 29.36], [-7.66, 3.45, 29.83], [-7.74, -0.65, 48.63], [-5.8, 5.42, 48.82], [-5.78, 5.42, 46.08], [-7.73, -0.64, 45.96], [-7.75, -0.65, 43.29], [-5.81, 5.41, 43.29], [-5.81, 5.41, 40.58], [-7.75, -0.65, 40.58], [-7.75, -0.65, 37.88], [-5.81, 5.41, 37.88], [-5.81, 5.41, 35.17], [-7.75, -0.65, 35.17], [-7.7, -0.7, 32.5], [-5.78, 5.37, 32.29], [-5.63, 5.23, 29.37], [-8.07, -0.58, 29.85]], "relaxed_positions_A": [[-7.0, 1.35, 7.18], [-9.33, 2.7, 7.73], [-9.33, 0.0, 9.69], [-7.0, 1.35, 11.46], [-9.33, 2.69, 12.48], [-7.0, 1.35, 14.44], [-9.33, 2.69, 15.45], [-9.33, 0.0, 17.25], [-7.0, 1.35, 19.04], [-9.33, 2.69, 20.05], [-7.0, 1.35, 22.02], [-9.33, 2.69, 23.03], [-9.34, 0.04, 24.84], [-6.89, 1.39, 26.61], [-9.16, 2.78, 27.51], [-2.33, 1.35, 7.18], [-4.67, 2.7, 7.73], [-4.67, 0.0, 9.69], [-2.33, 1.35, 11.46], [-4.67, 2.69, 12.48], [-2.33, 1.35, 14.44], [-4.67, 2.69, 15.45], [-4.67, 0.0, 17.25], [-2.33, 1.35, 19.04], [-4.67, 2.69, 20.05], [-2.33, 1.35, 22.02], [-4.65, 2.7, 23.01], [-4.69, -0.01, 24.76], [-2.32, 1.35, 26.47], [-4.55, 2.76, 27.45], [-4.67, 5.39, 7.18], [-7.0, -1.34, 7.73], [-7.0, 4.04, 9.69], [-4.67, 5.39, 11.46], [-7.0, -1.35, 12.48], [-4.67, 5.39, 14.44], [-7.0, -1.35, 15.45], [-7.0, 4.04, 17.25], [-4.67, 5.39, 19.04], [-7.0, -1.35, 20.05], [-4.67, 5.39, 22.02], [-7.01, -1.34, 23.0], [-6.98, 4.04, 24.76], [-4.79, 5.43, 26.62], [-7.13, -1.28, 27.46], [-9.33, -2.69, 7.18], [-0.0, 2.7, 7.73], [-11.66, -4.04, 9.69], [-9.33, -2.69, 11.46], [-11.66, -1.35, 12.48], [-9.33, -2.69, 14.44], [-11.66, -1.35, 15.45], [0.0, 0.0, 17.25], [-9.33, -2.69, 19.04], [-11.66, -1.35, 20.05], [-9.33, -2.69, 22.02], [-0.0, 2.7, 23.03], [-0.0, 8.03, 24.8], [-9.35, -2.69, 26.47], [-11.67, -1.37, 27.35], [-0.0, 5.39, 7.18], [-2.34, 6.74, 7.73], [-2.33, 4.04, 9.69], [-11.66, 1.35, 11.46], [-2.33, 6.73, 12.48], [-11.66, 1.35, 14.44], [-2.33, 6.73, 15.45], [-2.33, 4.04, 17.25], [-11.66, 1.35, 19.04], [-2.33, 6.73, 20.05], [-11.66, 1.35, 22.02], [-2.33, 6.73, 23.03], [-2.33, 4.08, 24.85], [-0.01, 5.47, 27.01], [-2.53, 6.82, 27.53], [-11.63, -0.65, 48.63], [-9.69, -2.67, 48.82], [-9.67, -2.67, 46.08], [-11.62, -0.65, 45.96], [-11.65, -0.66, 43.29], [-9.7, -2.68, 43.29], [-9.7, -2.68, 40.58], [-11.65, -0.66, 40.58], [-11.65, -0.66, 37.88], [-9.7, -2.68, 37.88], [-9.7, -2.68, 35.17], [-11.65, -0.66, 35.17], [-0.01, 3.24, 32.62], [-9.6, -2.71, 32.52], [-9.66, -2.87, 29.26], [-11.66, -1.08, 30.06], [-11.63, 3.39, 48.63], [-9.69, 1.37, 48.82], [-9.67, 1.37, 46.08], [-11.62, 3.39, 45.96], [-11.65, 3.38, 43.29], [-9.7, 1.36, 43.29], [-9.7, 1.36, 40.58], [-11.65, 3.38, 40.58], [-11.65, 3.38, 37.88], [-9.7, 1.36, 37.88], [-9.7, 1.36, 35.17], [-11.65, 3.38, 35.17], [-11.66, 3.44, 32.6], [-9.77, 1.31, 32.38], [-10.17, 1.2, 29.64], [-11.65, 3.58, 30.05], [-3.86, 3.39, 48.63], [-1.92, 1.37, 48.82], [-1.9, 1.37, 46.08], [-3.85, 3.39, 45.96], [-3.87, 3.38, 43.29], [-1.93, 1.36, 43.29], [-1.93, 1.36, 40.58], [-3.87, 3.38, 40.58], [-3.87, 3.38, 37.88], [-1.93, 1.36, 37.88], [-1.93, 1.36, 35.17], [-3.87, 3.38, 35.17], [-3.92, 3.34, 32.51], [-2.05, 1.32, 32.52], [-1.98, 1.16, 29.26], [-3.58, 3.43, 29.87], [-3.86, -0.65, 48.63], [-1.92, 5.41, 48.82], [-1.9, 5.41, 46.08], [-3.85, -0.65, 45.96], [-3.87, -0.66, 43.29], [-1.93, 5.4, 43.29], [-1.93, 5.4, 40.58], [-3.87, -0.66, 40.58], [-3.87, -0.66, 37.88], [-1.93, 5.4, 37.88], [-1.93, 5.4, 35.17], [-3.87, -0.66, 35.17], [-3.88, -0.72, 32.51], [-1.89, 5.37, 32.36], [-1.48, 5.22, 29.62], [-4.01, -0.56, 29.86], [-7.75, 3.39, 48.63], [-5.8, 1.37, 48.82], [-5.79, 1.37, 46.08], [-7.73, 3.39, 45.96], [-7.76, 3.38, 43.29], [-5.81, 1.36, 43.29], [-5.81, 1.36, 40.58], [-7.76, 3.38, 40.58], [-7.76, 3.38, 37.88], [-5.81, 1.36, 37.88], [-5.81, 1.36, 35.17], [-7.76, 3.38, 35.17], [-7.8, 3.31, 32.5], [-5.88, 1.34, 32.34], [-6.04, 1.17, 29.37], [-7.66, 3.45, 29.85], [-7.75, -0.65, 48.63], [-5.8, 5.41, 48.82], [-5.79, 5.41, 46.08], [-7.73, -0.65, 45.96], [-7.76, -0.66, 43.29], [-5.81, 5.4, 43.29], [-5.81, 5.4, 40.58], [-7.76, -0.66, 40.58], [-7.76, -0.66, 37.88], [-5.81, 5.4, 37.88], [-5.81, 5.4, 35.17], [-7.76, -0.66, 35.17], [-7.71, -0.71, 32.52], [-5.77, 5.37, 32.32], [-5.62, 5.21, 29.38], [-8.08, -0.59, 29.88]], "largest_force_eV_per_A": 0.031}, "run_times": ["structure search with the learned potential PET-MAD and D3 (171 atoms): 230 s on 16 vCPUs (AMD EPYC).", "r²SCAN+rVV10 potentials and edges of a bulk crystal in our DFT code, 2 runs (2 to 5 atoms): 4 to 7 s each on 16 vCPUs (AMD EPYC, Intel Xeon).", "HSE06 band edges of a bulk crystal in our DFT code, 2 runs (2 to 5 atoms): 7 to 9 s each on 16 vCPUs (AMD EPYC, Intel Xeon).", "r²SCAN+rVV10 relaxation of a slab in our DFT code, 3 runs (75 to 171 atoms): 74 to 455 s each on 16 vCPUs (AMD EPYC).", "r²SCAN+rVV10 single point of a slab in our DFT code, 3 runs (75 to 171 atoms): 77 to 368 s each on 16 vCPUs (AMD EPYC)."]}